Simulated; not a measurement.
{"reaction": "RhCl(PF3)2 + HCOOH → Rh(HCOO)(PF3)2 + HCl", "what": "Protolysis in the gas: the HCOO of HCOOH takes the place of Cl on Rh, and that leaves with its H.", "abbreviations": {"HCOO": "formate"}, "about": "One reaction of two uncharged molecules in the gas. The first is a precursor for atomic layer or chemical vapour deposition, a fragment of one or the product of its earlier exchanges, and the other a co-reactant, etchant, by-product or radical that it may meet. Such reactions run where doses overlap, and are only analogues of those on a surface. The reaction was listed by rule, so the same pair may react faster in another way, and its molecules may never have been made. Each is taken as a monomer, though some, such as BH3 and many of Al's, dimerise. Formulas show which atoms are joined, and no multiple bonds.", "method": {"program": "PySCF 2.15.1, in Gaussian basis sets with density fitting. Elements beyond Kr have scalar-relativistic core potentials, and lighter ones no relativity.", "search": "The learned potential OrbMol-v2 searched each molecule's shapes, conformers and spins. It sought the path from random guesses with the bonds half made, and by drawing the free molecules together, and followed each saddle down on both sides. Isomers of one complex are taken to interconvert freely.", "structures": "The lowest few forms of each molecule and the lowest path's saddles were relaxed in ωB97X-D3(BJ), in def2-TZVP with def2-SVP on C and H. So were that path's intermediates, and the reactants' complex and the deepest one where the potential binds them by over 34 kJ/mol, in one whole spin. That functional also gave the harmonic vibrations (by finite differences), the dipoles, the Mayer bond orders and the Hirshfeld charges, whose free atoms are spherical, spin-restricted Hartree–Fock ones.", "energies": "Single points on those structures in def2-TZVPD, with no counterpoise correction. ωB97M-V is the main method, and each molecule has the spin that is lowest in it. Open shells are unrestricted, and so is a singlet saddle, pair's complex or molecule with a partly filled d shell, where ωB97X-D3(BJ) finds that lower. Those states were tested for stability only in that functional, from which the others start. The d⁰ molecules of Cr, Ru and Os were tested too, unless a doubt says otherwise, but are taken as open shells only where all four functionals prefer that by 8 kJ/mol or more, since exact exchange favours it. Other singlet molecules are restricted and untested. r²SCAN has no exact exchange, and usually puts barriers too low. Spin–orbit coupling is left out, but for the levels of free O, OH and halogen atoms, which are from separate first-order PBE0 runs in our DFT code.", "CCSD(T)": "On restricted Hartree–Fock orbitals with a frozen core, in def2-TZVPP, plus MP2's change on going to def2-QZVPP. It isn't extrapolated to a complete basis. Transition metals' outer s and p shells, and the d shells of Ga to Br and In to I, are correlated in these valence bases with no counterpoise correction, which overbinds their saddles and complexes (by up to 26 kJ/mol, or 39%, in a few tests in MP2).", "thermal_terms": "Ideal gases at 1 bar, of rigid rotors with unscaled harmonic vibrations, each in one conformer. The entropy of modes under about 100 cm⁻¹ is damped by Grimme's formula. All the methods share these terms.", "rates": "Transition-state theory from the free reactants over each saddle, with Eckart's tunnelling. That is in series with their meeting, as hard spheres 5 Å across, and with the products' parting, by detailed balance with such a meeting (or for a single product, with its falling apart at kT/h). They're forward rates, in the limit of high pressure, with any complex in a steady state. An error of 10 kJ/mol changes one eightfold at 300 °C. The shared entropies' error can be tenfold too, and isn't in the spread."}, "known_errors": ["Against measurements on small molecules, ωB97M-V missed three of our five marks. Its reaction enthalpies are off by 7 kJ/mol on average (8%) in 27 cases with no transition metal, which passed, and by 20 (24%) in 14 with one, which missed. Its 16 rates of abstraction are off threefold on average, which passed. Its 12 other rates are off twentyfold, and their changes between like cases by 106%, which missed. The worst are its only two of transition metals: Ti(NMe2)4 with NH3 is ten million times too slow, for no known reason, and Fe(CO)4 with H2, which changes spin, 20,000 times too fast. Its 20 activation energies are off by 7 kJ/mol (42%), which missed. In that order CCSD(T), which lacks that Ti case, is off by 6%, 16%, elevenfold, eightfold and 21%. Four more cases have no calculated rate. Nearly all the rates are of silanes and germanes, and none is of Mo, W, Ru, Rh or Ir, nor of an exchange between centres, a silylation, an addition to an oxo or a transfer of O.", "In 47 random cases with a rate, most of them small, a separate search from other random starts gave one over ten times higher in 1 (2%), by 300,000 times, and over ten times lower in 2.", "DFT refines only the potential's lowest saddle for a stage, unless that fails. "], "molecules": {"RhCl(PF3)2": {"spin": "singlet", "reacting_bonds": ["Rh–Cl 2.26 Å, order 0.86"], "charges_e": ["Rh +0.13"], "dipole_D": 2.99, "symmetry_number": 1}, "HCOOH": {"spin": "singlet", "reacting_bonds": ["H–O 0.97 Å, order 0.95"], "dipole_D": 1.52, "symmetry_number": 1}, "Rh(HCOO)(PF3)2": {"spin": "singlet", "reacting_bonds": ["Rh–O 2.12 Å, order 0.43; summed over that group's 2 donor atoms, 0.87"], "charges_e": ["Rh +0.15"], "dipole_D": 0.22, "symmetry_number": 2}, "HCl": {"spin": "singlet", "reacting_bonds": ["H–Cl 1.28 Å, order 0.99"], "dipole_D": 1.26, "symmetry_number": 1}}, "reaction_enthalpy_at_298_K_kJ_mol": {"ωB97M-V": -20.9, "PW6B95-D3(BJ)": -17.1, "PBE0-D3(BJ)": -13.1, "r²SCAN-D4": -26.0, "CCSD(T)": -29.5, "range": "16.4 kJ/mol, 77% of their mean size", "signs": "agree"}, "of_which_zero_point_kJ_mol": -10.6, "reaction_entropy_at_298_K_J_mol_K": -40.8, "ωB97M-V_reaction_free_energy_at_1_bar_kJ_mol": {"100 °C": -5.6, "200 °C": -1.7, "300 °C": 2.0, "400 °C": 5.6}, "paths": [{"whole_spin": "singlet", "tries": 128, "path": "The lowest found. A lower one may exist.", "stages": [{"saddle_between": "the reactants' complex and the products' complex, by descents on the potential, whose saddle is like this one", "imaginary_mode_cm-1": "241i", "enthalpy_over_the_free_reactants_at_298_K_kJ_mol": {"ωB97M-V": -35.0, "PW6B95-D3(BJ)": -29.7, "PBE0-D3(BJ)": -32.6, "r²SCAN-D4": -44.2, "range": "14.5 kJ/mol, 41% of their mean size", "signs": "agree"}, "of_which_zero_point_kJ_mol": -8.9, "entropy_at_298_K_J_mol_K": -185.5, "parting": ["Rh–Cl 2.45 Å, order 0.48", "H–O 1.46 Å, order 0.18"], "forming": ["Rh–O 2.08 Å, order 0.37; summed over that group's 2 donor atoms, 0.40", "H–Cl 1.40 Å, order 0.73"], "charge_on_the_first_reactants_atoms_e": 0.15, "structure_Å": "Rh 0.00 0.00 0.00; Cl 1.77 1.33 1.05; F -0.82 3.00 -0.39; P -1.18 1.55 -0.84; F -2.71 1.59 -0.59; F -1.19 1.78 -2.38; F -0.79 -2.77 -1.39; P -1.36 -1.47 -0.77; F -2.23 -1.02 -1.99; F -2.51 -2.02 0.10; O -0.14 -2.92 1.30; C 0.94 -2.42 1.48; H 1.71 -2.89 2.13; O 1.34 -1.29 0.93; H 1.96 -0.03 1.30"}], "lowest_complexes_found": [{"what": "the reactants' complex", "enthalpy_over_the_free_reactants_at_298_K_kJ_mol": {"ωB97M-V": -128.9, "PW6B95-D3(BJ)": -120.8, "PBE0-D3(BJ)": -125.3, "r²SCAN-D4": -129.5, "range": "8.7 kJ/mol, 7% of their mean size", "signs": "agree"}, "entropy_at_298_K_J_mol_K": -180.0, "parting": ["Rh–Cl 2.36 Å, order 0.63", "H–O 1.01 Å, order 0.83"], "forming": ["Rh–O 2.15 Å, order 0.25", "H–Cl 1.94 Å, order 0.20"], "charge_on_the_first_reactants_atoms_e": -0.08}]}], "rates": {"°C": [100, 200, 300, 400], "log10_rate_constant_cm3_per_molecule_and_s": {"ωB97M-V": [-11.2, -12.0, -12.5, -12.9], "PW6B95-D3(BJ)": [-11.9, -12.6, -13.0, -13.3], "PBE0-D3(BJ)": [-11.6, -12.3, -12.8, -13.0], "r²SCAN-D4": [-10.0, -11.0, -11.7, -12.1], "range": [1.9, 1.6, 1.3, 1.2]}, "ωB97M-V_log10_chance_per_collision": [-1.8, -2.6, -3.2, -3.5], "ωB97M-V_limited_at_300_°C_by": "a saddle", "ωB97M-V_tunnelling_factor_at_the_highest_saddle": [1.0, 1.0, 1.0, 1.0]}, "doubts": ["Some of these results are doubtful; see the notes after them."], "notes_on_the_results": {"doubts": ["Its highest saddle lies below the free reactants in electronic energy, where transition-state theory overstates the rate. No barrier was sought on the way into the complex before it."]}, "run_times": ["search over shapes, conformers and spins, with the learned potential OrbMol-v2, 4 runs (2 to 13 atoms): 10 to 52 s each on 4 vCPUs (AMD EPYC, Intel Xeon).", "ωB97X-D3(BJ) relaxations and vibrations, and single points in four functionals, in PySCF, 2 runs (10 to 13 atoms): 1,721 to 2,344 s each on 16 vCPUs (AMD EPYC).", "ωB97X-D3(BJ) relaxations and vibrations, and single points in four functionals, in PySCF, 2 runs (2 to 5 atoms): 8 to 63 s each on 4 vCPUs (AMD EPYC).", "search for a reaction's path, with the learned potential OrbMol-v2, 2 runs (15 atoms): 359 to 369 s each on 16 vCPUs (AMD EPYC).", "ωB97X-D3(BJ) saddle search and vibrations, and single points in four functionals, in PySCF (15 atoms): 1,021 s on 32 vCPUs (AMD EPYC).", "ωB97X-D3(BJ) relaxation of a complex, its vibrations, and single points in four functionals, in PySCF (15 atoms): 1,884 s on 32 vCPUs (AMD EPYC).", "CCSD(T) in a triple-zeta basis, and MP2 in that and a quadruple-zeta one, in PySCF, 2 runs (10 to 13 atoms): 4,893 to 7,215 s each on 32 vCPUs (AMD EPYC, Intel Xeon).", "CCSD(T) in a triple-zeta basis, and MP2 in that and a quadruple-zeta one, in PySCF, 2 runs (2 to 5 atoms): 4 to 26 s each on 4 vCPUs (AMD EPYC)."]}